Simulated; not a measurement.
{"formula": "MgTi5S10", "space_group": "P-1", "property": "plasma frequency and Fermi velocity", "method": {"name": "r²SCAN", "program": "The DFT code and BoltzTraP2 26.3.1", "known_error": "In our tests on 28 metals, its plasma frequencies missed the measured ones by 13% in the median and were mostly too high, most of all in the magnets Fe and FeSn, at 1.7 and 2.6 times the measured."}, "notes": ["BoltzTraP2 interpolated the bands from 2818 irreducible k-points. The sums over the Fermi surface are at 300 K, without spin–orbit coupling. The plasma frequency is Drude's, unscreened. All electrons are taken to have one mean free path λ, which isn't calculated. Correlations that make electrons heavier are left out."], "values": {"plasma_frequency_eV": 2.3, "rms_fermi_velocity_1e5_m_per_s": 2.95, "resistivity_times_mean_free_path_1e-16_ohm_m2": 29.1, "lowest_plasma_frequency_eV": 0.84, "highest_plasma_frequency_eV": 2.85, "resistivity_times_mean_free_path_along_best_axis_1e-16_ohm_m2": 19.4, "resistivity_times_mean_free_path_along_worst_axis_1e-16_ohm_m2": 183}, "structure": {"cell": {"a": 5.936, "b": 7.042, "c": 8.512, "alpha": 109.54, "beta": 110.25, "gamma": 90.1}, "sites": [["Mg", "1a", 0, 0, 0], ["Ti", "1e", 0.5, 0.5, 0], ["Ti", "2i", 0.0979, 0.6932, 0.2136], ["Ti", "2i", 0.3092, 0.1033, 0.6], ["S", "2i", 0.014, 0.9638, 0.693], ["S", "2i", 0.193, 0.4408, 0.7057], ["S", "2i", 0.2114, 0.3579, 0.0912], ["S", "2i", 0.3828, 0.8364, 0.1074], ["S", "2i", 0.4145, 0.7614, 0.4982]], "relaxed_in": "r²SCAN", "starting_structure": "a guess, made by putting other elements into another crystal's structure, and relaxing or resizing it with learned potentials"}, "ground_state": {"method": "r²SCAN", "program": "dft", "energy_above_hull_meV_per_atom": 2, "magnetic_order": "none"}, "notes_on_the_results": {"notes": ["The plasma frequency is 2.85 eV at 8° from [111], 2.66 at 17° from [1−1−1] and 0.84 at 15° from [01−1], with a root mean square of 2.30. On their own k-mesh, these sums have 0.45 states per eV and atom at the Fermi level.", "The resistivity times λ is 19.4 × 10⁻¹⁶ Ω m² at 11° from [111], 21.6 at 14° from [1−1−1] and 183 at 15° from [01−1], with a harmonic mean of 29.1.", "The remaining notes are on the crystal's structure and ground state.", "The ground state's Fermi level lies about 0.4 eV above a gap of about 0.4 eV, with 2 electrons between them for every 16 atoms."]}, "run_times": {"this_property": ["r²SCAN single point with band energies, 8 runs (16 atoms, 180 k-points): from 27 s (bands at 320 k-points) to 68 s (bands at 1,409 k-points) on 16 vCPUs (AMD EPYC), summing to 5.5 min.", "BoltzTraP2, band interpolation and Boltzmann transport, 4 runs (16 atoms, 5 bands): from 2 s (141 irreducible k-points) to 42 s (2,818 irreducible k-points) on 4 vCPUs, summing to 50 s.", "Together these used 92 vCPU-minutes."]}}